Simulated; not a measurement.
{"subject": "a clean grain boundary", "material": "RuAl (CsCl type)", "boundary": "Σ33 (714)[11-2] symmetric tilt boundary", "method": "Plane-wave PAW DFT in our DFT code, at 0 K, without vibrations or spin–orbit coupling. The cell is a periodic bicrystal of 132 atoms, with two equivalent boundaries about 12 Å apart. r²SCAN relaxed its atoms (to 0.01 eV/Å, from a shaken start in place of the program's test for saddles) and its third vector, with the other two held at r²SCAN's bulk lattice. The boundary's energy is the bicrystal's excess over the perfect crystal, on the same k-points in the plane. The work of separation is the energy to part one boundary into two faces in the same repeat, so it has no plastic work and no larger reconstruction. The faces are as the cut leaves them, and may keep part of the boundary. r²SCAN relaxed the faces on a coarser mesh, and their energy is on the bicrystal's. The values in PBEsol and RPBE are single points on r²SCAN's structures, scaled evenly to each method's own bulk volume. The bicrystal's mesh has 48 k-points, a Gaussian smearing of 0.15 eV is extrapolated to none, and the smooth cutoff's middle is 450 eV in r²SCAN, 450 eV in PBEsol and 450 eV in RPBE. The search for lower electronic states was on for these energies.", "search": "Potentials only proposed the structures. 486 trials, many with annealing, varied the grains' slide and the boundary's number of atoms, in one coincidence cell alone, at the crystal's own composition. Most ran on the learned potential NEP89, and the learned potential PET-MAD ranked the best. The first two searches, which were independent, ended on the same energy. r²SCAN relaxed 3 candidates, and this is the lowest that ended soundly, or the simplest within 0.003 J/m² plus 0.7% of it. The cut is the weakest that the potential found among 110 flat and wavy ones, with the two weakest compared in r²SCAN.", "lab_check": "Our energies of conducting compounds' boundaries have no lab check, as we found no usable measurement.", "our_tests": "These are of samples from all our crystals. Of 62 boundaries searched again, about three times as long and from other seeds, 4 fell by 3 to 5% in energy and no other by over 1%. In 30, grains 1.7 times as thick changed the energy by 1.3% on average (at most 6.5%), and the excess volume by 0.03 Å (10% of its mean). Relaxing 13 again, with no symmetry and the program's own tolerances and test for saddles, left 12 within 0.5%, while one grain of the other transformed. On six, VASP's r²SCAN was within 3% of our DFT code's in the work of separation, and in the energy within 4%, or 0.003 J/m² for a twin of 0.02.", "doubts": ["Its work of separation is an upper bound, as a larger repeat or a further search may find a weaker cut.", "Some of these results are doubtful; see the notes after them."], "geometry": {"relation": "The upper grain is the lower one turned by 180° about the boundary's normal.", "disorientation_deg": 33.6, "lower_grain's_directions": {"x": "[11-2]", "y": "[-131]"}, "r²SCAN_lattice_constants_A": [2.983, 2.983, 2.983], "in_series": ["symmetric tilt about [11-2], at 117.0° (the tilt angle, which is 0° on (1-10))"]}, "boundary_energy_J_m2": {"r²SCAN": 1.769, "PBEsol": 1.764, "RPBE": 1.573}, "work_of_separation_J_m2": {"r²SCAN": 3.61, "PBEsol": 3.87, "RPBE": 3.06}, "agreement": "The methods agree on the sign of the boundary's energy, and span 11% of r²SCAN's value. The methods agree on the sign of the work of separation, and span 22% of r²SCAN's value.", "r²SCAN_form": {"about": "A bond joins unlike atoms within 3.23 Å, so any between like atoms go uncounted. An atom is disturbed if its nearest shells, of twelve or more atoms, lie, as a root mean square, over a tenth of the shortest bond from their places in either grain. A hole's radius is the distance from its middle to the nearest nucleus. Counts are for one boundary.", "excess_volume_A3_per_A2": 0.32, "repeat_in_coincidence_cells": 1, "repeat's_area_A2": 72.3, "the_boundary's_plane_is": "no mirror or glide plane", "disturbed_atoms_per_nm2": 40.1, "net_bonds_missing_per_nm2": 12.4, "bonds_cut_in_separation_per_nm2": 26.3, "shortest_distances_A": {"bicrystal": {"Al–Al": 2.54, "Al–Ru": 2.36, "Ru–Ru": 2.39}, "bulk": {"Al–Al": 2.98, "Al–Ru": 2.58, "Ru–Ru": 2.98}}, "roomiest_hole's_radius_A": {"bicrystal": 2.15, "bulk": 1.67}}, "r²SCAN_sites": {"about": "The 12 most disturbed of the boundary's unlike sites, and then the bulk's.", "columns": ["element", "height_over_the_boundary_A", "in_each_repeat", "bonds", "shortest_bond_A", "mean_bond_A", "voronoi_volume_A3", "moment_muB"], "rows": [["Ru", 0.08, 1, 6, 2.45, 2.54, 13.0, 0.52], ["Al", 0.13, 1, 6, 2.36, 2.43, 12.4, 0.0], ["Al", 0.11, 1, 7, 2.52, 2.57, 14.1, 0.0], ["Al", 0.26, 1, 9, 2.5, 2.78, 15.8, 0.0], ["Ru", 0.27, 1, 8, 2.6, 2.74, 16.4, 0.03], ["Ru", 0.1, 1, 7, 2.48, 2.58, 13.9, 0.08], ["Ru", -1.13, 1, 6, 2.54, 2.65, 13.9, 0.12], ["Al", -1.17, 1, 6, 2.43, 2.58, 14.0, 0.0], ["Ru", 0.12, 1, 9, 2.5, 2.69, 14.6, 0.0], ["Al", 0.33, 1, 9, 2.61, 2.71, 14.8, 0.0], ["Ru", 1.21, 1, 6, 2.61, 2.69, 14.2, 0.11], ["Al", 1.37, 1, 6, 2.42, 2.6, 14.1, 0.0], ["Ru", "bulk", null, 8, 2.58, 2.58, 13.3, 0.0], ["Al", "bulk", null, 8, 2.58, 2.58, 13.3, 0.0]]}, "r²SCAN_other_forms": [{"repeat_in_coincidence_cells": 1, "boundary_energy_J_m2": 1.769, "excess_volume_A3_per_A2": 0.26}, {"repeat_in_coincidence_cells": 1, "boundary_energy_J_m2": 1.853, "excess_volume_A3_per_A2": 0.34}], "r²SCAN_structure": {"about": "The relaxed bicrystal, in Cartesian Å. One boundary lies at z = 12.44, and the other at about 0.", "cell": [[7.307, 0.0, 0.0], [0.0, 9.894, 0.0], [0.0, 0.0, 24.871]], "atoms": ["Ru 0.00 0.94 0.08", "Ru 1.11 3.48 0.10", "Al 1.31 8.51 0.11", "Ru 2.47 6.26 0.12", "Al 0.01 5.70 0.13", "Al 3.64 4.05 0.26", "Ru 3.87 8.92 0.27", "Al 2.59 1.33 0.33", "Ru 5.14 2.01 1.21", "Al 4.92 6.69 1.37", "Ru 6.01 4.28 1.61", "Al 6.08 9.37 1.64", "Ru 0.09 7.20 1.94", "Al 0.24 2.29 2.17", "Ru 1.35 9.87 2.23", "Al 1.33 4.91 2.27", "Al 2.57 7.60 2.52", "Ru 2.65 2.71 2.56", "Al 3.77 0.46 2.93", "Ru 3.73 5.33 2.98", "Ru 4.93 8.10 3.38", "Al 4.96 3.13 3.60", "Ru 6.19 0.88 3.76", "Al 6.16 5.83 3.78", "Al 0.09 8.55 4.14", "Ru 0.11 3.62 4.18", "Ru 1.31 6.30 4.45", "Al 1.34 1.35 4.49", "Ru 2.54 8.99 4.78", "Al 2.54 4.02 4.85", "Al 3.72 6.74 5.21", "Ru 3.74 1.77 5.25", "Al 4.96 9.45 5.61", "Ru 4.95 4.53 5.64", "Ru 6.16 7.20 5.96", "Al 6.18 2.26 5.99", "Al 0.09 4.95 6.31", "Ru 0.08 0.01 6.33", "Al 1.30 7.66 6.66", "Ru 1.32 2.70 6.71", "Ru 2.51 5.38 7.03", "Al 2.51 0.42 7.04", "Ru 3.73 8.11 7.43", "Al 3.76 3.18 7.46", "Al 4.92 5.89 7.83", "Ru 4.95 0.93 7.83", "Al 6.13 8.53 8.18", "Ru 6.17 3.61 8.20", "Ru 0.04 6.27 8.46", "Al 0.07 1.35 8.53", "Ru 1.28 9.02 8.91", "Al 1.30 4.07 8.92", "Al 2.44 6.72 9.11", "Ru 2.52 1.82 9.25", "Al 3.75 9.54 9.58", "Ru 3.77 4.59 9.70", "Al 4.93 2.30 10.08", "Ru 4.71 7.25 10.25", "Al 6.16 4.97 10.37", "Ru 6.18 9.86 10.42", "Al 0.05 7.52 10.52", "Ru 0.05 2.65 10.76", "Al 1.44 0.51 11.05", "Ru 1.42 5.49 11.12", "Al 2.56 3.16 11.27", "Ru 2.61 8.07 11.31", "Ru 7.30 8.95 12.51", "Ru 6.20 6.42 12.53", "Al 5.99 1.38 12.55", "Ru 4.83 3.63 12.56", "Al 7.30 4.20 12.56", "Al 3.67 5.84 12.70", "Ru 3.43 0.97 12.71", "Al 4.72 8.57 12.77", "Ru 2.16 7.88 13.64", "Al 2.39 3.20 13.80", "Ru 1.30 5.61 14.05", "Al 1.22 0.52 14.07", "Ru 7.21 2.69 14.38", "Al 7.06 7.61 14.60", "Ru 5.96 0.02 14.66", "Al 5.98 4.98 14.71", "Al 4.74 2.29 14.96", "Ru 4.65 7.18 15.00", "Al 3.53 9.44 15.37", "Ru 3.58 4.56 15.41", "Ru 2.38 1.80 15.82", "Al 2.34 6.76 16.03", "Ru 1.12 9.01 16.20", "Al 1.14 4.06 16.21", "Al 7.21 1.34 16.58", "Ru 7.20 6.27 16.61", "Ru 5.99 3.59 16.88", "Al 5.97 8.54 16.92", "Ru 4.76 0.90 17.22", "Al 4.77 5.87 17.29", "Al 3.58 3.16 17.64", "Ru 3.57 8.12 17.69", "Al 2.35 0.45 18.05", "Ru 2.35 5.37 18.08", "Ru 1.15 2.69 18.40", "Al 1.12 7.64 18.42", "Al 7.22 4.95 18.75", "Ru 7.23 9.89 18.76", "Al 6.00 2.23 19.09", "Ru 5.99 7.19 19.14", "Ru 4.79 4.51 19.46", "Al 4.80 9.47 19.48", "Ru 3.58 1.79 19.86", "Al 3.55 6.71 19.90", "Al 2.39 4.01 20.26", "Ru 2.35 8.97 20.27", "Al 1.18 1.36 20.61", "Ru 1.13 6.28 20.64", "Ru 7.26 3.62 20.90", "Al 7.24 8.54 20.96", "Ru 6.02 0.88 21.34", "Al 6.01 5.82 21.35", "Al 4.86 3.17 21.55", "Ru 4.78 8.07 21.68", "Al 3.55 0.36 22.01", "Ru 3.54 5.31 22.13", "Al 2.38 7.60 22.51", "Ru 2.59 2.65 22.69", "Al 1.15 4.92 22.80", "Ru 1.13 0.03 22.86", "Al 7.25 2.38 22.96", "Ru 7.25 7.24 23.20", "Al 5.87 9.39 23.49", "Ru 5.89 4.41 23.56", "Al 4.74 6.73 23.70", "Ru 4.70 1.82 23.74"]}, "notes_on_the_results": {"doubts": ["With all its atoms free, the cleaved cell's thin grains or its second boundary changed, and r²SCAN's work of separation was 3.60 J/m². So the half of it around that boundary was held, which can leave the work a few per cent high.", "In r²SCAN the bicrystal is spin-polarised.", "In r²SCAN and RPBE the cleaved cell is spin-polarised."]}, "run_times": ["search for the boundary's low forms, on the learned potential NEP89 (in LAMMPS) and the learned potential PET-MAD, 2 runs: 548 to 582 s each on 16 vCPUs (AMD EPYC).", "r²SCAN relaxation of the bulk, in our DFT code (2 atoms): 21 s on 16 vCPUs (AMD EPYC).", "r²SCAN relaxation of one form of the boundary, with single points of it and of the perfect crystal, in our DFT code, 3 runs (132 atoms): 247 to 580 s each on 32 vCPUs (AMD EPYC, Intel Xeon).", "r²SCAN single points of the bicrystal and the perfect crystal, in our DFT code, 3 runs (132 atoms): 1,012 to 1,783 s each on 32 vCPUs (AMD EPYC).", "search for the weakest cut, on the learned potential PET-MAD, 2 runs (132 atoms): 188 to 292 s each on 16 vCPUs (AMD EPYC).", "r²SCAN relaxation and single point of the cleaved cell, in our DFT code, 4 runs (132 atoms): 3,423 to 5,728 s each on 32 vCPUs (AMD EPYC).", "PBEsol relaxation of the bulk, in our DFT code (2 atoms): 11 s on 16 vCPUs (AMD EPYC).", "PBEsol single points of the bicrystal and the perfect crystal, in our DFT code (132 atoms): 368 s on 32 vCPUs (AMD EPYC).", "PBEsol single point of the cleaved cell, in our DFT code (132 atoms): 301 s on 32 vCPUs (AMD EPYC).", "RPBE relaxation of the bulk, in our DFT code (2 atoms): 16 s on 16 vCPUs (AMD EPYC).", "RPBE single points of the bicrystal and the perfect crystal, in our DFT code (132 atoms): 484 s on 32 vCPUs (AMD EPYC).", "RPBE single point of the cleaved cell, in our DFT code (132 atoms): 1,411 s on 32 vCPUs (Intel Xeon)."]}